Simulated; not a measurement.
{"reaction": "WO2Cl2 + H2 → WH(O)(OH)Cl2", "what": "Addition in the gas: the H–H bond of H2 adds across W=O, with H going to W.", "about": "One reaction of two uncharged molecules in the gas. The first is a precursor for atomic layer or chemical vapour deposition, a fragment of one or the product of its earlier exchanges, and the other a co-reactant, etchant, by-product or radical that it may meet. Such reactions run where doses overlap, and are only analogues of those on a surface. The reaction was listed by rule, so the same pair may react faster in another way, and its molecules may never have been made. Each is taken as a monomer, though some, such as BH3 and many of Al's, dimerise. Formulas show which atoms are joined, and no multiple bonds.", "method": {"program": "PySCF 2.15.1, in Gaussian basis sets with density fitting. Elements beyond Kr have scalar-relativistic core potentials, and lighter ones no relativity.", "search": "The learned potential OrbMol-v2 searched each molecule's shapes, conformers and spins. It sought the path from random guesses with the bonds half made, and by drawing the free molecules together, and followed each saddle down on both sides. Isomers of one complex are taken to interconvert freely.", "structures": "The lowest few forms of each molecule and the lowest path's saddles were relaxed in ωB97X-D3(BJ), in def2-TZVP with def2-SVP on C and H. So were that path's intermediates, and the reactants' complex and the deepest one where the potential binds them by over 34 kJ/mol, in one whole spin. That functional also gave the harmonic vibrations (by finite differences), the dipoles, the Mayer bond orders and the Hirshfeld charges, whose free atoms are spherical, spin-restricted Hartree–Fock ones.", "energies": "Single points on those structures in def2-TZVPD, with no counterpoise correction. ωB97M-V is the main method, and each molecule has the spin that is lowest in it. Open shells are unrestricted, and so is a singlet saddle, pair's complex or molecule with a partly filled d shell, where ωB97X-D3(BJ) finds that lower. Those states were tested for stability only in that functional, from which the others start. The d⁰ molecules of Cr, Ru and Os were tested too, unless a doubt says otherwise, but are taken as open shells only where all four functionals prefer that by 8 kJ/mol or more, since exact exchange favours it. Other singlet molecules are restricted and untested. r²SCAN has no exact exchange, and usually puts barriers too low. Spin–orbit coupling is left out, but for the levels of free O, OH and halogen atoms, which are from separate first-order PBE0 runs in our DFT code.", "CCSD(T)": "On restricted Hartree–Fock orbitals with a frozen core, in def2-TZVPP, plus MP2's change on going to def2-QZVPP. It isn't extrapolated to a complete basis. Transition metals' outer s and p shells, and the d shells of Ga to Br and In to I, are correlated in these valence bases with no counterpoise correction, which overbinds their saddles and complexes (by up to 26 kJ/mol, or 39%, in a few tests in MP2).", "thermal_terms": "Ideal gases at 1 bar, of rigid rotors with unscaled harmonic vibrations, each in one conformer. The entropy of modes under about 100 cm⁻¹ is damped by Grimme's formula. All the methods share these terms.", "rates": "Transition-state theory from the free reactants over each saddle, with Eckart's tunnelling. That is in series with their meeting, as hard spheres 5 Å across, and with the products' parting, by detailed balance with such a meeting (or for a single product, with its falling apart at kT/h). They're forward rates, in the limit of high pressure, with any complex in a steady state. An error of 10 kJ/mol changes one eightfold at 300 °C. The shared entropies' error can be tenfold too, and isn't in the spread."}, "known_errors": ["Against measurements on small molecules, ωB97M-V missed three of our five marks. Its reaction enthalpies are off by 7 kJ/mol on average (8%) in 27 cases with no transition metal, which passed, and by 20 (24%) in 14 with one, which missed. Its 16 rates of abstraction are off threefold on average, which passed. Its 12 other rates are off twentyfold, and their changes between like cases by 106%, which missed. The worst are its only two of transition metals: Ti(NMe2)4 with NH3 is ten million times too slow, for no known reason, and Fe(CO)4 with H2, which changes spin, 20,000 times too fast. Its 20 activation energies are off by 7 kJ/mol (42%), which missed. In that order CCSD(T), which lacks that Ti case, is off by 6%, 16%, elevenfold, eightfold and 21%. Four more cases have no calculated rate. Nearly all the rates are of silanes and germanes, and none is of Mo, W, Ru, Rh or Ir, nor of an exchange between centres, a silylation, an addition to an oxo or a transfer of O.", "In 47 random cases with a rate, most of them small, a separate search from other random starts gave one over ten times higher in 1 (2%), by 300,000 times, and over ten times lower in 2.", "DFT refines only the potential's lowest saddle for a stage, unless that fails. "], "molecules": {"WO2Cl2": {"spin": "singlet", "charges_e": ["W +0.78"], "dipole_D": 1.84, "symmetry_number": 2}, "H2": {"spin": "singlet", "reacting_bonds": ["H–H 0.76 Å, order 1.00"], "dipole_D": 0.0, "symmetry_number": 2}, "WH(O)(OH)Cl2": {"spin": "singlet", "reacting_bonds": ["W–H 1.70 Å, order 0.93", "H–O 0.96 Å, order 0.94"], "charges_e": ["W +0.70"], "dipole_D": 3.17, "symmetry_number": 1}}, "the_parted_bond_in_the_product": "H–H 2.49 Å, order 0.00", "reaction_enthalpy_at_298_K_kJ_mol": {"ωB97M-V": 33.0, "PW6B95-D3(BJ)": 40.1, "PBE0-D3(BJ)": 31.7, "r²SCAN-D4": 44.8, "CCSD(T)": 51.6, "range": "19.9 kJ/mol, 49% of their mean size", "signs": "agree"}, "of_which_zero_point_kJ_mol": 21.6, "reaction_entropy_at_298_K_J_mol_K": -102.5, "ωB97M-V_reaction_free_energy_at_1_bar_kJ_mol": {"100 °C": 71.3, "200 °C": 81.8, "300 °C": 92.4, "400 °C": 103.0}, "paths": [{"whole_spin": "singlet", "tries": 192, "path": "The lowest found. A lower one may exist.", "stages": [{"saddle_between": "the reactants' complex and the product, by descents in DFT", "imaginary_mode_cm-1": "1669i", "enthalpy_over_the_free_reactants_at_298_K_kJ_mol": {"ωB97M-V": 152.7, "PW6B95-D3(BJ)": 152.9, "PBE0-D3(BJ)": 139.1, "r²SCAN-D4": 144.0, "CCSD(T)": 156.7, "range": "17.6 kJ/mol, 12% of their mean size", "signs": "agree"}, "of_which_zero_point_kJ_mol": 11.1, "entropy_at_298_K_J_mol_K": -112.0, "parting": ["H–H 1.09 Å, order 0.34"], "forming": ["W–H 1.86 Å, order 0.57", "H–O 1.25 Å, order 0.37"], "other_bonds_between_the_two": ["W–H 1.88 Å, order 0.26"], "charge_on_the_first_reactants_atoms_e": -0.1, "structure_Å": "W 0.00 0.00 0.00; Cl -0.62 0.24 2.17; Cl -2.11 -0.76 -0.54; O 0.82 1.54 -0.40; O 1.13 -1.24 -0.02; H -0.05 0.17 -1.86; H 0.48 1.04 -1.49"}]}], "rates": {"°C": [100, 200, 300, 400], "log10_rate_constant_cm3_per_molecule_and_s": {"ωB97M-V": [-32.5, -28.4, -25.6, -23.5], "PW6B95-D3(BJ)": [-32.6, -28.4, -25.6, -23.6], "PBE0-D3(BJ)": [-30.6, -26.9, -24.3, -22.5], "r²SCAN-D4": [-31.3, -27.5, -24.8, -22.9], "CCSD(T)": [-33.1, -28.9, -25.9, -23.9], "range": [2.5, 2.0, 1.6, 1.4]}, "ωB97M-V_log10_chance_per_collision": [-23.7, -19.6, -16.9, -14.9], "ωB97M-V_limited_at_300_°C_by": "a saddle", "ωB97M-V_tunnelling_factor_at_the_highest_saddle": [13.0, 3.8, 2.3, 1.8]}, "doubts": ["A single product has to lose its energy in collisions, so at a reactor's low pressure the rate can be far lower, or the product may fall apart in another way."], "run_times": ["search over shapes, conformers and spins, with the learned potential OrbMol-v2, 3 runs (2 to 7 atoms): 12 to 34 s each on 4 vCPUs (AMD EPYC, Intel Xeon).", "ωB97X-D3(BJ) relaxations and vibrations, and single points in four functionals, in PySCF, 2 runs (5 to 7 atoms): 180 to 369 s each on 8 vCPUs (AMD EPYC).", "ωB97X-D3(BJ) relaxations and vibrations, and single points in four functionals, in PySCF (2 atoms): 8 s on 4 vCPUs (AMD EPYC).", "search for a reaction's path, with the learned potential OrbMol-v2, 2 runs (7 atoms): 124 to 242 s each on 16 vCPUs (AMD EPYC).", "ωB97X-D3(BJ) saddle search and vibrations, and single points in four functionals, in PySCF (7 atoms): 497 s on 8 vCPUs (Intel Xeon).", "CCSD(T) in a triple-zeta basis, and MP2 in that and a quadruple-zeta one, in PySCF, 3 runs (5 to 7 atoms): 248 to 665 s each on 8 vCPUs (AMD EPYC).", "CCSD(T) in a triple-zeta basis, and MP2 in that and a quadruple-zeta one, in PySCF (2 atoms): 4 s on 4 vCPUs (AMD EPYC)."]}